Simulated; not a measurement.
{"series": "Pairs of Si on a site of Hf with a defect on a site of O in monoclinic HfO2, at the charge +3", "what_changes": "the partner", "about": "These values are gathered from the members' own records, and the series may have further members that aren't given here. A pair of members is compared in the methods that have both. The methods disagree on it if two put it in opposite orders, each by more than any stated margin, and it's otherwise too close to tell if one is within that margin. Signs are counted likewise. A percentage is null where the mean size is within the margin. Agreement between methods doesn't show that they're right.", "quantities": [{"quantity": "the relaxation volume with the Fermi level tied to the conduction band's edge, in Å³", "methods_and_checks": ["Plane-wave PAW DFT, from supercells' stresses, with each method on its own lattice. Against measurements, and as a share of their mean size, HSE06 missed the volumes of 12 dopants in Si, Ge, GaAs and diamond by 20% on average, the pressure shifts of 16 levels in Si, Ge, GaAs and InP by 19%, and the traceless dipoles of 6 defects in Si and diamond by 26%, with every clear sign right. Most of those levels' shifts are largely the band's own. No other host was checked, and so no oxide or nitride."], "members": [{"member": "C on a site of O", "HSE06": 1.2, "DD-r²SCAN": 2.8, "r²SCAN": 2.6}, {"member": "N on a site of O", "HSE06": -1.5, "DD-r²SCAN": -0.1, "r²SCAN": -0.3}], "agreement": {"margin": 0.7, "all methods": {"on_each_member's_sign": {"agree": 1, "disagree": 0, "too_close_to_tell": 1}, "on_each_pair's_order": {"agree": 1, "disagree": 0}}, "DD-r²SCAN against HSE06": {"on_each_member's_sign": {"agree": 1, "disagree": 0, "too_close_to_tell": 1}, "on_each_pair's_order": {"agree": 1, "disagree": 0}, "mean_difference": 1.5, "mean_absolute_difference_as_percent_of_the_mean_size": 111.1, "mean_absolute_difference_in_changes_between_members_as_percent_of_their_mean_size": 7.4}, "r²SCAN against HSE06": {"on_each_member's_sign": {"agree": 1, "disagree": 0, "too_close_to_tell": 1}, "on_each_pair's_order": {"agree": 1, "disagree": 0}, "mean_difference": 1.3, "mean_absolute_difference_as_percent_of_the_mean_size": 96.3, "mean_absolute_difference_in_changes_between_members_as_percent_of_their_mean_size": 7.4}}}]}